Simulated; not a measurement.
{"formula": "NpP2S6", "space_group": "P4_2/m", "property": "orbital make-up of the electronic states", "method": {"name": "r²SCAN+rVV10, with Löwdin's projections of the states", "program": "our DFT code", "known_error": "In our tests on 61 crystals, our DFT code and VASP agreed within 0.05 eV on a centre and 1 point on a share nine times in ten, but another choice of orbitals often changes a share by 10 to 60% of itself, and typically moves a centre by 0.1 eV, or by 0.3 for an early metal's d and 0.7 for a metal's p."}, "notes": ["Our DFT code projects the states on free atoms' orbitals, made orthogonal by Löwdin's method, and our own script averages over energy, so counts and shares are approximate.", "A shell's centre is the mean energy of the middle 80% of its filled states, over all its element's atoms, and its marks are the means around their 10% and 90% points. Its count includes its share of the bonds, so a formally empty shell has one too.", "Energies are from the valence-band top, and states are counted down to −12 eV, or −17 for Np 6d, P 3p and S 3p. A shell may have gaps between its marks, so its centre is a mean and needn't be a level. Weight in a distant band can pull a mark far out, and the centre too.", "In reality the 5f states of Np are much changed by spin–orbit coupling and by correlation, which are left out, so their figures are only a rough guide.", "The shares of the highest filled and the lowest empty state are means over any states that are degenerate with them. Those within 0.3 eV can differ, since a flatter band nearby can outweigh that state.", "The rest of the states lies in shells that aren't named, such as most elements' outer s, or in no orbital, as between the atoms. Most metals' empty p shells aren't projected on, so their neighbours' counts and shares take in part of that weight.", "The d shell of Np is wide enough to take in part of the neighbours' states, so its weight in the filled states can be too high.", "The remaining notes are on the crystal's structure and ground state.", "A partly filled 5f shell has several states in r²SCAN, and a calculation can end in one that is up to 0.1 eV per atom above the lowest, with another gap and another ranking of the magnetic orders.", "The ground state's moments on neptunium are the spins alone, without the orbital moments that spin–orbit coupling brings. The real moments on neptunium, and their order, may be quite different, or they may vanish.", "r²SCAN puts the filled 5f levels of neptunium too high and the empty ones too low, so the real gap may be much wider than r²SCAN's.", "r²SCAN+rVV10 can choose the wrong magnetic order, or give one to a crystal that really has none."], "caution": "The crystal's structure or ground state is in some doubt; see the notes after the results.", "structure": {"cell": {"a": 6.828, "c": 9.735}, "sites": [["Np", "2e", 0, 0, 0.25], ["P", "4j", 0.0606, 0.3472, 0], ["S", "4j", 0.1812, 0.8282, 0], ["S", "8k", 0.2188, 0.3184, 0.1731]], "relaxed_in": "r²SCAN+rVV10", "starting_structure": "a guess, made by putting other elements into another crystal's structure, and relaxing or resizing it with learned potentials"}, "values": {"filled_shells": {"Np 6d": {"electrons_per_atom": 2.3, "centre_eV": null, "lower_mark_eV": null, "upper_mark_eV": -1.0}, "Np 5f": {"electrons_per_atom": 3.9, "centre_eV": -0.89, "lower_mark_eV": -2.1, "upper_mark_eV": -0.3}, "P 3p": {"electrons_per_atom": 2.9, "centre_eV": null, "lower_mark_eV": null, "upper_mark_eV": -3.1}, "S 3p": {"electrons_per_atom": 4.4, "centre_eV": -2.4, "lower_mark_eV": -5.7, "upper_mark_eV": -0.7}}, "shares_within_0.3_eV_of_the_valence_band_top_percent": {"S 3p": 55, "Np 5f": 35, "P 3p": 4, "Np 6d": 2, "the rest": 4}, "shares_within_0.3_eV_of_the_conduction_band_bottom_percent": {"Np 5f": 86, "S 3p": 9, "Np 6d": 2, "P 3p": 1, "the rest": 2}, "shares_of_the_highest_filled_state_percent": {"S 3p": 63, "Np 5f": 27, "P 3p": 5, "Np 6d": 1, "the rest": 5}, "shares_of_the_lowest_empty_state_percent": {"Np 5f": 86, "S 3p": 7, "Np 6d": 3, "P 3p": 1, "the rest": 4}}, "ground_state": {"method": "r²SCAN+rVV10", "program": "our DFT code", "energy_above_hull_meV_per_atom": 10, "magnetic_order": "antiferromagnetic"}, "notes_on_the_results": {"notes": ["Part of Np 6d lies far down, among the s bands, which pull its lower mark down to −13.2 eV, and can pull its centre too, which comes out at −4.29 eV, so neither is given as a value.", "Part of P 3p lies far down, among the s bands, which pull its lower mark down to −13.0 eV, and can pull its centre too, which comes out at −7.19 eV, so neither is given as a value.", "The remaining notes are on the crystal's structure and ground state.", "In its magnetic order, a distortion strains the crystal by up to 2.3% and shifts atoms by up to 0.07 Å, which is averaged out in the structure that is given."]}, "run_times": {"this_property": ["Our DFT code, r²SCAN+rVV10 single point with density of states (36 atoms, 45 k-points, 192-point k-mesh for the density of states, spin-polarised): 5.2 min on 16 vCPUs (Intel Xeon)."]}}